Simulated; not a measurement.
{"material": "amorphous Si₈₂Y₁₈ oxynitride with 9% N", "family": "silicate, aluminate and oxynitride glasses", "design": {"Al": 0, "Mg": 0, "Sr": 0, "La": 0, "Y": 18, "Sc": 0, "Ta": 0, "Ti": 0, "nitrogen": 9}, "nominal_atomic_percent": {"Si": 29.0, "Y": 6.37, "O": 58.82, "N": 5.82}, "method": "One small cell of this glass, which a learned potential quenched from the melt. r²SCAN in the DFT code relaxed the atoms without spin, in a cell whose volume the potential had set, and HSE06 was run on the result. A gap lies between a cell's highest filled and lowest empty levels at Γ, so tail and defect states count. The formation energy is from the elements' crystals and O₂ and N₂ molecules, with no correction. The quench is many orders of magnitude faster than any real melt's, and the glass has no hydrogen or pores, so a deposited film may be denser or lighter. This composition may crystallise, unmix or lose nitrogen when it is really melted.", "check_against_measurements": "None of these values has been checked against measurements.", "atoms_in_the_cell": {"N": 5, "O": 48, "Si": 24, "Y": 5}, "shows_crystalline_order": false, "formation_energy_ev_per_atom": -2.85, "r2scan_gap_ev": 3.325, "hse06_gap_ev": 4.245, "relaxation": {"converged": true, "steps": 8, "energy_change_ev": -0.129, "largest_force_left_ev_per_angstrom": 0.037}, "structure_from_the_learned_potential": {"cubic_cell_side_angstrom": 10.525, "positions_angstrom": {"N": [[8.908, 9.373, 5.715], [3.699, 9.099, 7.866], [4.172, 6.149, 7.473], [3.074, 3.764, 0.852], [9.439, 8.533, 3.046]], "O": [[4.627, 5.188, 2.83], [9.397, 1.345, 4.484], [0.076, 0.786, 6.722], [2.949, 4.137, 6.113], [7.028, 5.903, 7.644], [7.096, 5.116, 1.744], [8.705, 4.606, 3.894], [5.335, 0.581, 6.777], [0.612, 7.864, 1.074], [7.541, 0.084, 3.132], [0.679, 5.072, 10.47], [3.694, 3.878, 8.716], [5.41, 8.786, 9.965], [5.441, 7.728, 6.21], [5.311, 10.087, 1.714], [2.371, 4.037, 3.473], [4.633, 2.619, 2.895], [5.032, 5.424, 10.475], [1.493, 2.252, 5.072], [8.033, 1.157, 6.739], [0.25, 2.982, 1.342], [9.528, 5.936, 8.621], [5.888, 5.39, 5.29], [5.782, 7.425, 1.559], [2.801, 7.757, 5.703], [1.072, 7.439, 9.158], [2.774, 8.933, 10.513], [7.897, 4.151, 9.532], [7.677, 9.125, 0.904], [6.308, 2.159, 5.036], [1.649, 8.049, 3.441], [0.545, 4.756, 5.166], [8.032, 2.65, 2.466], [2.75, 1.053, 6.976], [9.471, 0.475, 1.839], [7.972, 1.622, 9.787], [7.407, 6.581, 10.169], [5.621, 2.935, 10.268], [9.417, 6.838, 5.182], [4.02, 9.228, 3.994], [4.106, 0.508, 9.256], [10.489, 6.07, 2.893], [0.339, 9.911, 9.939], [6.423, 2.788, 7.788], [7.157, 7.874, 4.067], [1.756, 10.182, 4.997], [1.558, 5.257, 7.971], [1.196, 2.58, 9.574]], "Si": [[2.523, 8.863, 4.519], [1.176, 8.609, 10.273], [3.074, 4.841, 7.572], [5.747, 6.126, 6.7], [3.913, 7.752, 6.904], [0.578, 5.922, 9.044], [8.644, 8.203, 4.628], [9.205, 0.412, 5.889], [4.341, 3.954, 10.199], [6.967, 2.774, 9.344], [8.672, 1.336, 3.068], [3.661, 3.899, 2.504], [1.492, 0.934, 5.975], [6.54, 1.699, 6.575], [9.895, 5.534, 4.402], [7.969, 5.675, 8.935], [0.31, 7.681, 2.624], [1.406, 3.558, 0.297], [1.845, 3.807, 4.97], [6.043, 8.944, 0.909], [3.973, 9.404, 9.551], [3.984, 0.282, 7.632], [6.283, 6.068, 0.738], [8.543, 9.629, 2.159]], "Y": [[6.486, 3.961, 3.688], [9.198, 4.454, 1.681], [10.071, 1.291, 10.188], [5.276, 0.589, 3.531], [5.232, 7.173, 3.845]]}}, "structure_relaxed_by_dft": {"cubic_cell_side_angstrom": 10.525, "positions_angstrom": {"N": [[8.758, 9.39, 5.696], [3.695, 9.099, 7.851], [4.159, 6.152, 7.451], [3.08, 3.759, 0.862], [9.442, 8.524, 3.052]], "O": [[4.637, 5.171, 2.84], [9.356, 1.359, 4.516], [0.032, 0.742, 6.724], [2.965, 4.107, 6.133], [7.039, 5.949, 7.603], [7.106, 5.116, 1.744], [8.749, 4.608, 3.917], [5.283, 0.599, 6.74], [0.635, 7.837, 1.073], [7.54, 0.079, 3.134], [0.684, 5.064, 10.448], [3.684, 3.885, 8.734], [5.451, 8.827, 9.923], [5.423, 7.74, 6.184], [5.301, 10.036, 1.723], [2.377, 4.035, 3.493], [4.625, 2.618, 2.917], [5.057, 5.412, 10.455], [1.467, 2.243, 5.078], [8.011, 1.176, 6.796], [0.281, 3.009, 1.358], [9.529, 5.949, 8.602], [5.868, 5.393, 5.276], [5.805, 7.42, 1.516], [2.804, 7.745, 5.672], [1.1, 7.435, 9.15], [2.821, 8.887, 10.504], [7.838, 4.177, 9.463], [7.692, 9.154, 0.901], [6.322, 2.153, 5.029], [1.667, 8.103, 3.422], [0.567, 4.761, 5.209], [8.042, 2.652, 2.462], [2.69, 1.057, 7.019], [9.49, 0.475, 1.866], [7.989, 1.658, 9.781], [7.427, 6.588, 10.149], [5.615, 2.917, 10.28], [9.447, 6.857, 5.203], [4.031, 9.255, 4.025], [4.091, 0.5, 9.242], [0.019, 6.077, 2.931], [0.405, 9.9, 9.962], [6.352, 2.766, 7.796], [7.17, 7.768, 4.048], [1.746, 10.186, 5.02], [1.545, 5.25, 7.949], [1.192, 2.571, 9.577]], "Si": [[2.532, 8.886, 4.527], [1.216, 8.59, 10.281], [3.067, 4.839, 7.582], [5.741, 6.158, 6.678], [3.895, 7.754, 6.884], [0.571, 5.922, 9.039], [8.63, 8.191, 4.636], [9.144, 0.406, 5.909], [4.352, 3.945, 10.207], [6.955, 2.772, 9.335], [8.67, 1.335, 3.081], [3.664, 3.896, 2.516], [1.449, 0.926, 5.996], [6.516, 1.697, 6.577], [9.929, 5.552, 4.432], [7.964, 5.695, 8.898], [0.322, 7.693, 2.625], [1.411, 3.555, 0.287], [1.849, 3.796, 4.995], [6.069, 8.945, 0.884], [3.991, 9.399, 9.527], [3.955, 0.286, 7.619], [6.312, 6.056, 0.716], [8.553, 9.634, 2.169]], "Y": [[6.497, 3.964, 3.696], [9.224, 4.463, 1.725], [10.096, 1.277, 10.198], [5.263, 0.591, 3.523], [5.227, 7.185, 3.829]]}}, "run_times": ["a learned potential's quench at 7 K/ps in LAMMPS, 4 melts to a run, 4 runs (399 to 401 atoms): 3,990 to 5,151 s each on 4 vCPUs (AMD EPYC).", "a learned potential's quench of 6 small cells in LAMMPS (82 atoms): 222 s on 4 vCPUs (AMD EPYC).", "r²SCAN relaxation, 6 runs (79 to 82 atoms): 44 to 104 s each on 16 vCPUs (Intel Xeon).", "r²SCAN single point, 6 runs (79 to 82 atoms): 8 to 15 s each on 16 vCPUs (Intel Xeon).", "HSE06 single point, 6 runs (79 to 82 atoms): 17 to 31 s each on 16 vCPUs (Intel Xeon)."]}